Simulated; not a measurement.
{"formula": "La2Pd6Ge", "space_group": "R-3m", "property": "Bader charges", "method": {"name": "r²SCAN, with Bader's analysis of the density", "program": "our DFT code", "known_error": "In our tests on over 100 crystals, our DFT code's and VASP's mean charges of an element differed by 0.01 e in the median, and by about 0.3 e at most, in perchlorates, where our DFT code's match a calculation with all the electrons."}, "notes": ["A Bader charge is not an oxidation state: in a salt it's usually smaller, and in an alloy it also counts how the atoms share the space.", "Our own script averages the atoms' charges, and gives any maximum of the density on a bond between two like atoms of a non-metal or metalloid to those atoms.", "Electrons between the atoms, as in an electride, count as an atom's unless the density has a maximum there."], "caution": "The crystal's structure or ground state is in some doubt; see the notes after the results.", "structure": {"cell": {"a": 5.794, "c": 17.687}, "sites": [["La", "6c", 0, 0, 0.2666], ["Pd", "18h", 0.1622, 0.8378, 0.5639], ["Ge", "3a", 0, 0, 0]], "relaxed_in": "r²SCAN", "starting_structure": "a guess, made by putting other elements into another crystal's structure, and relaxing or resizing it with learned potentials"}, "values": {"mean_charges_e": {"La": 1.59, "Pd": -0.55, "Ge": 0.14}, "mean_basin_volumes_Å3": {"La": 20.2, "Pd": 19.3, "Ge": 15.4}}, "ground_state": {"method": "r²SCAN", "program": "our DFT code", "energy_above_hull_meV_per_atom": 3, "magnetic_order": "none"}, "notes_on_the_results": {"notes": ["The remaining notes are on the crystal's structure and ground state.", "Learned potentials relaxed some other structures of this formula and put them higher, and DFT didn't calculate them, so one may still be lower."]}, "run_times": {"this_property": ["Our DFT code, r²SCAN single point with Bader charges (9 atoms, 675 k-points): 27 s on 4 vCPUs (AMD EPYC)."]}}